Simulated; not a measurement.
{"series": "Wet etching by HO₂⁻, as an oxidant, with 3 further water molecules: Ge(SiH₃)–SiH₃, with OH or F on the centre", "what_changes": "the number of F groups on the centre", "about": "These values are gathered from the members' own records, and the series may have further members that aren't given here. A pair of members is compared in the methods that have both. The methods disagree on it if two put it in opposite orders, each by more than any stated margin, and it's otherwise too close to tell if one is within that margin. Signs are counted likewise. A percentage is null where the mean size is within the margin. Agreement between methods doesn't show that they're right.", "quantities": [{"quantity": "the free-energy barrier at 25 °C, in kJ/mol, as the largest rise from the separate reactants, their complex or an intermediate", "methods_and_checks": ["Each cluster is a free molecule, whose name gives the bond that breaks after a dash, or as atoms 1 and 2 of its SMILES, and one step's rate isn't a film's etch rate. The functionals' values are def2-TZVPD single points by PySCF 2.15.1, in SMD water unless another continuum is named, on B3LYP-D4's structures, which a learned potential proposed, and with B3LYP-D4's vibrations. Any CCSD(T) is Psi4 1.11's DLPNO, with MP2's correction to the basis limit and ωB97M-V's solvation. The separate reactants are the cluster alone, and the etchant with its waters, each at 1 mol/L but for water, which is pure. Every method's barrier is along the path whose top is the lowest found by ωB97M-V, though it may start from a minimum beside that path, and every method's highest free energy is on that same path, which needn't be the lowest by the other methods. These calculations missed their check against measurements. ωB97M-V's barriers are 13 kJ/mol (17%) off on average for molecules in water, and order 49 of 53 clearly different pairs rightly, but its differences are about as far off as the measured ones are large. Against films' etch rates it's 27 kJ/mol (30%) off for Si, Ge and their compounds, and 44 (54%) too low for metals' oxides. It orders only 24 of 35 clear pairs of films rightly, and wrongly makes nitride faster than silica in dilute HF, and Ge slower than Si in H₂O₂.", "In our oxidations by peroxides, ωB97M-V is on average 14 kJ/mol (about 12% of the barrier) above CCSD(T) at 100 highest saddles whose O–O is over 1.7 Å, by up to 49, but on average level with it at 292 shorter ones. So a barrier with a long O–O is probably too high, and its choice between two mechanisms with unlike O–O lengths is unreliable.", "The products' complex is the lowest oxidised form that was found, which may lie further steps beyond the last saddle."], "members": [{"member": "Ge(SiH₃)(OH)₂–SiH₃", "note": "Oxidation in several steps.", "ωB97M-V": 40.0, "r²SCAN-D4": 32.7, "LC-ωPBE-D3(BJ)": 78.6, "CCSD(T)": 40.9, "ωB97M-V in C-PCM": 40.7}, {"member": "Ge(SiH₃)(OH)F–SiH₃", "note": "Oxidation in several steps.", "ωB97M-V": 54.2, "PBE0-D3(BJ)": 38.3, "r²SCAN-D4": 23.1, "LC-ωPBE-D3(BJ)": 58.7, "ωB97M-V in C-PCM": 49.8}, {"member": "Ge(SiH₃)F₂–SiH₃", "note": "Oxidation in several steps. Its record lists a doubt.", "ωB97M-V": 54.2, "PBE0-D3(BJ)": 57.7, "r²SCAN-D4": 56.7, "LC-ωPBE-D3(BJ)": 78.9, "ωB97M-V in C-PCM": 55.9}]}, {"quantity": "the path's highest free energy above the separate reactants at 25 °C, in kJ/mol", "methods_and_checks": ["Each cluster is a free molecule, whose name gives the bond that breaks after a dash, or as atoms 1 and 2 of its SMILES, and one step's rate isn't a film's etch rate. The functionals' values are def2-TZVPD single points by PySCF 2.15.1, in SMD water unless another continuum is named, on B3LYP-D4's structures, which a learned potential proposed, and with B3LYP-D4's vibrations. Any CCSD(T) is Psi4 1.11's DLPNO, with MP2's correction to the basis limit and ωB97M-V's solvation. The separate reactants are the cluster alone, and the etchant with its waters, each at 1 mol/L but for water, which is pure. Every method's barrier is along the path whose top is the lowest found by ωB97M-V, though it may start from a minimum beside that path, and every method's highest free energy is on that same path, which needn't be the lowest by the other methods. These calculations missed their check against measurements. ωB97M-V's barriers are 13 kJ/mol (17%) off on average for molecules in water, and order 49 of 53 clearly different pairs rightly, but its differences are about as far off as the measured ones are large. Against films' etch rates it's 27 kJ/mol (30%) off for Si, Ge and their compounds, and 44 (54%) too low for metals' oxides. It orders only 24 of 35 clear pairs of films rightly, and wrongly makes nitride faster than silica in dilute HF, and Ge slower than Si in H₂O₂.", "In our oxidations by peroxides, ωB97M-V is on average 14 kJ/mol (about 12% of the barrier) above CCSD(T) at 100 highest saddles whose O–O is over 1.7 Å, by up to 49, but on average level with it at 292 shorter ones. So a barrier with a long O–O is probably too high, and its choice between two mechanisms with unlike O–O lengths is unreliable.", "The products' complex is the lowest oxidised form that was found, which may lie further steps beyond the last saddle."], "members": [{"member": "Ge(SiH₃)(OH)₂–SiH₃", "ωB97M-V": 37.1, "r²SCAN-D4": 32.7, "LC-ωPBE-D3(BJ)": 78.6, "CCSD(T)": 40.9}, {"member": "Ge(SiH₃)(OH)F–SiH₃", "ωB97M-V": 29.5, "PBE0-D3(BJ)": 31.8, "r²SCAN-D4": 23.1, "LC-ωPBE-D3(BJ)": 57.5, "ωB97M-V in C-PCM": 24.3}, {"member": "Ge(SiH₃)F₂–SiH₃", "ωB97M-V": 24.8, "PBE0-D3(BJ)": 32.6, "r²SCAN-D4": 25.7, "LC-ωPBE-D3(BJ)": 54.0, "ωB97M-V in C-PCM": 20.1}]}]}